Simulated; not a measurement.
{"material": "amorphous Si₆₂Y₃₈ oxynitride with 7% N", "family": "silicate, aluminate and oxynitride glasses", "design": {"Al": 0, "Mg": 0, "Sr": 0, "La": 0, "Y": 38, "Sc": 0, "Ta": 0, "Ti": 0, "nitrogen": 7}, "nominal_atomic_percent": {"Si": 22.55, "Y": 13.82, "O": 59.17, "N": 4.45}, "method": "One small cell of this glass, which a learned potential quenched from the melt. r²SCAN in the DFT code relaxed the atoms without spin, in a cell whose volume the potential had set, and HSE06 was run on the result. A gap lies between a cell's highest filled and lowest empty levels at Γ, so tail and defect states count. The formation energy is from the elements' crystals and O₂ and N₂ molecules, with no correction. The quench is many orders of magnitude faster than any real melt's, and the glass has no hydrogen or pores, so a deposited film may be denser or lighter. This composition may crystallise, unmix or lose nitrogen when it is really melted.", "check_against_measurements": "None of these values has been checked against measurements.", "atoms_in_the_cell": {"N": 4, "O": 48, "Si": 18, "Y": 12}, "shows_crystalline_order": false, "formation_energy_ev_per_atom": -3.101, "r2scan_gap_ev": 4.054, "hse06_gap_ev": 5.006, "relaxation": {"converged": true, "steps": 7, "energy_change_ev": -0.111, "largest_force_left_ev_per_angstrom": 0.035}, "structure_from_the_learned_potential": {"cubic_cell_side_angstrom": 10.364, "positions_angstrom": {"N": [[3.003, 3.308, 9.442], [8.952, 6.384, 3.735], [1.876, 2.366, 1.4], [5.343, 4.711, 7.242]], "O": [[0.541, 5.768, 6.704], [8.368, 10.261, 6.983], [1.241, 5.969, 4.181], [6.876, 6.516, 9.921], [0.316, 2.725, 8.774], [6.017, 3.531, 4.754], [3.528, 8.881, 0.564], [0.968, 9.777, 0.562], [8.933, 1.906, 5.553], [9.144, 8.334, 10.167], [4.063, 3.843, 1.717], [1.905, 2.771, 6.809], [1.015, 5.15, 9.929], [5.296, 1.62, 3.129], [4.643, 1.704, 0.389], [6.276, 5.748, 2.403], [0.433, 4.74, 2.26], [8.244, 2.78, 2.902], [6.124, 8.318, 2.396], [8.726, 5.046, 8.582], [3.525, 5.882, 0.165], [6.681, 3.78, 10.063], [1.765, 7.894, 9.338], [9.986, 3.887, 4.576], [4.448, 7.418, 7.618], [9.45, 8.973, 2.245], [2.45, 0.124, 2.891], [9.865, 9.452, 4.929], [10.346, 8.765, 7.552], [2.12, 0.294, 5.75], [3.256, 5.752, 5.713], [1.848, 7.945, 5.674], [2.401, 0.813, 8.513], [1.584, 7.537, 1.758], [2.843, 5.521, 8.052], [4.001, 6.906, 3.266], [2.299, 2.489, 4.175], [8.951, 0.565, 0.289], [4.233, 1.935, 5.788], [8.393, 7.681, 6.233], [7.811, 5.195, 5.882], [6.379, 6.997, 4.685], [0.121, 1.511, 3.292], [6.587, 1.08, 7.981], [6.014, 9.36, 10.235], [7.379, 3.028, 6.974], [8.613, 5.073, 0.798], [6.545, 0.96, 5.326]], "Si": [[1.873, 2.315, 8.446], [6.526, 4.237, 6.186], [2.595, 1.81, 5.633], [1.971, 8.476, 0.491], [5.588, 6.997, 3.232], [7.653, 5.089, 9.826], [10.19, 5.262, 3.649], [2.58, 5.009, 9.531], [4.132, 5.889, 7.098], [7.549, 1.323, 6.547], [9.731, 9.594, 0.788], [9.332, 2.42, 4.024], [9.304, 9.052, 6.333], [1.729, 6.339, 5.712], [1.745, 1.595, 2.886], [3.379, 2.708, 0.738], [7.928, 6.631, 5.057], [5.449, 1.949, 4.684]], "Y": [[8.076, 7.175, 1.682], [2.182, 9.266, 7.449], [10.275, 6.817, 8.726], [7.68, 9.976, 9.18], [4.928, 7.52, 9.752], [4.883, 10.166, 1.664], [1.063, 8.915, 3.655], [5.354, 2.739, 8.679], [10.233, 3.388, 0.625], [9.716, 3.832, 6.94], [6.299, 3.585, 2.092], [2.65, 5.584, 2.273]]}}, "structure_relaxed_by_dft": {"cubic_cell_side_angstrom": 10.364, "positions_angstrom": {"N": [[3.011, 3.332, 9.457], [8.941, 6.377, 3.754], [1.861, 2.349, 1.387], [5.302, 4.685, 7.249]], "O": [[0.551, 5.764, 6.714], [8.365, 10.249, 6.941], [1.239, 5.969, 4.186], [6.915, 6.513, 9.924], [0.344, 2.723, 8.768], [5.99, 3.53, 4.754], [3.547, 8.893, 0.567], [0.982, 9.778, 0.54], [8.938, 1.921, 5.591], [9.166, 8.296, 10.167], [4.059, 3.855, 1.702], [1.938, 2.802, 6.815], [1.034, 5.17, 9.965], [5.271, 1.614, 3.128], [4.634, 1.703, 0.387], [6.291, 5.735, 2.413], [0.43, 4.739, 2.274], [8.189, 2.781, 2.962], [6.129, 8.285, 2.354], [8.75, 5.019, 8.601], [3.531, 5.906, 0.17], [6.681, 3.782, 10.055], [1.785, 7.907, 9.325], [9.977, 3.897, 4.602], [4.484, 7.391, 7.641], [9.481, 8.951, 2.231], [2.381, 0.122, 2.913], [9.85, 9.462, 4.9], [10.326, 8.77, 7.537], [2.072, 0.334, 5.766], [3.256, 5.762, 5.723], [1.831, 7.941, 5.687], [2.449, 0.841, 8.517], [1.597, 7.538, 1.731], [2.813, 5.543, 8.061], [4.009, 6.912, 3.262], [2.303, 2.496, 4.165], [8.953, 0.512, 0.259], [4.227, 1.906, 5.781], [8.382, 7.682, 6.234], [7.771, 5.198, 5.884], [6.371, 7.026, 4.667], [0.091, 1.558, 3.285], [6.611, 1.048, 7.992], [6.031, 9.389, 10.223], [7.324, 3.014, 6.984], [8.612, 5.045, 0.812], [6.546, 0.96, 5.315]], "Si": [[1.906, 2.336, 8.441], [6.495, 4.226, 6.185], [2.589, 1.831, 5.625], [1.989, 8.489, 0.477], [5.59, 6.989, 3.211], [7.671, 5.081, 9.838], [10.183, 5.263, 3.661], [2.597, 5.032, 9.542], [4.111, 5.885, 7.116], [7.534, 1.303, 6.549], [9.758, 9.57, 0.776], [9.306, 2.434, 4.05], [9.302, 9.049, 6.294], [1.732, 6.339, 5.709], [1.714, 1.604, 2.893], [3.37, 2.715, 0.741], [7.905, 6.631, 5.062], [5.439, 1.947, 4.682]], "Y": [[8.1, 7.171, 1.687], [2.152, 9.31, 7.436], [10.296, 6.833, 8.736], [7.718, 9.903, 9.142], [4.954, 7.514, 9.782], [4.922, 10.167, 1.633], [1.058, 8.879, 3.655], [5.365, 2.722, 8.669], [10.279, 3.415, 0.608], [9.732, 3.832, 6.946], [6.282, 3.592, 2.098], [2.651, 5.6, 2.268]]}}, "run_times": ["a learned potential's quench at 7 K/ps in LAMMPS, 4 melts to a run, 4 runs (396 to 404 atoms): 4,091 to 4,144 s each on 4 vCPUs (AMD EPYC).", "a learned potential's quench of 6 small cells in LAMMPS (80 atoms): 228 s on 4 vCPUs (AMD EPYC).", "r²SCAN relaxation, 6 runs (77 to 82 atoms): 23 to 73 s each on 16 vCPUs (Intel Xeon).", "r²SCAN single point, 6 runs (77 to 82 atoms): 10 to 20 s each on 16 vCPUs (Intel Xeon).", "HSE06 single point, 6 runs (77 to 82 atoms): 25 to 33 s each on 16 vCPUs (Intel Xeon)."]}